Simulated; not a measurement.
{"material": "amorphous Ge₂₇As₁₅Se₃₁.₃Te₂₆.₇", "family": "chalcogenide glasses", "design": {"Ge": 27, "As": 15, "Sb": 0, "Si": 0, "Ga": 0, "chalcogens": {"Se": 54, "Te": 46}}, "nominal_atomic_percent": {"Ge": 27, "As": 15, "Se": 31.32, "Te": 26.68}, "method": "One small cell of this glass, which a learned potential quenched from the melt. r²SCAN-D3 in the DFT code relaxed the atoms without spin, in a cell whose volume the potential had set, and HSE06 was run on the result. A gap lies between a cell's highest filled and lowest empty levels at Γ. The gap without tail states leaves about four orbitals per hundred atoms out of each band. The formation energy is from the elements' crystals, with no correction. The quench is many orders of magnitude faster than any real melt's, and the glass has no hydrogen or pores, so a deposited film may be denser or lighter. This composition may crystallise or unmix when it is really melted. In tests r²SCAN-D3 lowered the potential's resting cells by 20 to 75 meV/atom, so the potential's structures are approximate.", "check_against_measurements": "None of these values has been checked against measurements.", "atoms_in_the_cell": {"As": 12, "Ge": 22, "Se": 25, "Te": 22}, "shows_crystalline_order": false, "formation_energy_ev_per_atom": -0.04, "r2scan_gap_ev": 0.77, "r2scan_gap_without_tail_states_ev": 1.271, "hse06_gap_ev": 1.133, "hse06_gap_without_tail_states_ev": 1.685, "relaxation": {"converged": true, "steps": 11, "energy_change_ev": -1.163, "largest_force_left_ev_per_angstrom": 0.041}, "structure_from_the_learned_potential": {"cubic_cell_side_angstrom": 13.696, "positions_angstrom": {"As": [[4.449, 1.415, 10.546], [7.025, 11.996, 4.252], [10.445, 5.82, 11.738], [1.888, 10.958, 2.183], [3.941, 4.339, 3.861], [2.751, 7.893, 3.416], [8.16, 8.36, 9.731], [1.563, 10.45, 12.221], [0.297, 2.944, 3.045], [6.359, 9.589, 4.182], [5.18, 12.939, 2.798], [2.662, 11.298, 4.553]], "Ge": [[11.538, 0.633, 10.357], [8.731, 8.758, 4.387], [10.026, 5.549, 1.557], [11.915, 8.601, 10.941], [9.401, 2.077, 12.833], [0.292, 12.614, 6.653], [1.086, 10.468, 9.76], [11.317, 2.038, 5.991], [12.043, 12.77, 13.362], [7.973, 0.679, 7.508], [2.874, 4.662, 10.761], [9.966, 0.055, 2.595], [10.792, 5.556, 5.594], [7.675, 3.644, 5.351], [2.641, 8.297, 11.564], [6.533, 10.71, 7.693], [0.644, 5.993, 4.895], [11.992, 10.634, 3.443], [0.433, 0.475, 3.338], [6.355, 12.987, 12.606], [6.406, 9.587, 10.999], [13.474, 2.851, 11.873]], "Se": [[0.01, 0.381, 11.323], [10.798, 4.008, 7.398], [0.833, 6.607, 2.614], [5.568, 8.993, 6.374], [5.115, 10.978, 9.58], [2.617, 7.042, 5.7], [9.633, 8.472, 11.781], [12.527, 7.144, 5.935], [2.189, 8.385, 9.199], [4.241, 3.228, 12.105], [10.21, 10.445, 5.152], [6.131, 12.751, 6.413], [10.189, 12.912, 11.677], [12.079, 13.143, 4.106], [11.864, 5.715, 0.012], [0.688, 10.369, 5.578], [7.545, 10.938, 12.596], [0.682, 3.631, 5.337], [10.809, 4.343, 3.492], [10.967, 2.93, 10.87], [2.125, 13.69, 5.016], [12.21, 6.397, 10.164], [1.244, 13.133, 1.336], [8.892, 1.411, 5.233], [8.76, 10.338, 8.488]], "Te": [[8.187, 4.349, 0.156], [12.265, 10.371, 9.102], [2.165, 12.498, 8.606], [9.185, 8.005, 1.916], [1.632, 6.127, 12.549], [11.503, 1.572, 0.906], [7.087, 0.955, 10.744], [7.004, 0.381, 1.184], [1.04, 3.367, 9.515], [10.242, 11.339, 1.364], [5.964, 2.664, 7.274], [13.08, 9.411, 13.164], [4.397, 5.951, 9.006], [6.088, 2.962, 3.327], [3.795, 13.209, 12.257], [4.719, 6.432, 2.467], [2.686, 2.955, 1.985], [8.588, 6.835, 6.136], [5.069, 7.908, 12.441], [11.183, 13.675, 7.876], [6.733, 4.512, 9.188], [4.418, 10.857, 1.386]]}}, "structure_relaxed_by_dft": {"cubic_cell_side_angstrom": 13.696, "positions_angstrom": {"As": [[4.215, 1.119, 10.407], [7.319, 12.171, 4.241], [10.376, 5.842, 11.854], [1.946, 11.055, 2.25], [4.153, 4.224, 3.883], [2.839, 7.797, 3.287], [8.196, 8.289, 9.841], [1.546, 10.278, 12.256], [0.514, 3.094, 2.866], [6.769, 9.754, 4.024], [5.304, 13.078, 2.946], [2.497, 11.401, 4.693]], "Ge": [[11.365, 0.522, 10.374], [9.1, 8.944, 4.392], [10.069, 5.641, 1.696], [11.968, 8.574, 10.931], [9.372, 2.12, 12.891], [0.32, 12.782, 6.706], [1.142, 10.39, 9.744], [11.339, 2.086, 6.132], [11.815, 12.766, 13.389], [8.074, 0.805, 7.628], [2.678, 4.541, 10.545], [10.025, 0.451, 2.591], [10.766, 5.574, 5.592], [7.823, 3.658, 5.59], [2.541, 8.109, 11.567], [6.586, 10.598, 7.716], [0.631, 6.022, 4.849], [12.03, 10.939, 3.268], [0.433, 0.633, 3.339], [6.197, 12.863, 12.662], [6.393, 9.474, 11.135], [13.407, 2.898, 11.562]], "Se": [[13.544, 0.355, 11.234], [10.656, 4.086, 7.441], [0.833, 6.563, 2.553], [5.736, 9.097, 6.083], [5.076, 10.654, 9.545], [2.615, 7.078, 5.587], [9.646, 8.498, 11.819], [12.538, 7.127, 5.891], [1.992, 8.19, 9.24], [3.806, 2.952, 11.923], [10.631, 10.486, 5.286], [6.387, 12.689, 6.497], [9.961, 12.864, 11.654], [12.059, 13.392, 4.149], [11.839, 5.78, 0.008], [0.444, 10.528, 5.514], [7.383, 10.821, 12.848], [0.738, 3.654, 5.201], [10.87, 4.277, 3.537], [10.856, 2.881, 10.802], [2.164, 0.109, 4.989], [12.153, 6.371, 10.176], [1.143, 13.162, 1.398], [8.962, 1.397, 5.371], [8.791, 10.258, 8.572]], "Te": [[8.253, 4.449, 0.273], [12.305, 10.416, 9.168], [2.349, 12.264, 8.458], [9.828, 8.256, 1.962], [1.736, 5.891, 12.621], [11.588, 1.708, 0.725], [6.843, 0.73, 10.696], [6.669, 0.637, 1.051], [0.775, 3.539, 9.136], [9.859, 11.633, 1.562], [5.847, 2.66, 7.176], [13.033, 9.325, 13.192], [4.367, 5.857, 8.961], [6.356, 2.9, 3.473], [3.662, 12.914, 12.182], [4.93, 6.391, 2.602], [3.008, 2.762, 2.052], [8.576, 6.917, 5.901], [4.961, 7.793, 12.463], [11.026, 13.634, 7.89], [6.466, 4.213, 9.397], [4.468, 11.007, 1.504]]}}, "run_times": ["a learned potential's quench at 0.5 K/ps in LAMMPS, 4 melts to a run, 4 runs (399 to 401 atoms): 5,845 to 5,945 s each on 4 vCPUs (AMD EPYC).", "a learned potential's quench of 6 small cells in LAMMPS (79 atoms): 235 s on 4 vCPUs (AMD EPYC).", "r²SCAN-D3 relaxation, 6 runs (79 to 81 atoms): 115 to 559 s each on 16 vCPUs (AMD EPYC, Intel Xeon).", "r²SCAN-D3 single point, 6 runs (79 to 81 atoms): 11 to 22 s each on 16 vCPUs (AMD EPYC, Intel Xeon).", "HSE06 single point, 6 runs (79 to 81 atoms): 33 to 90 s each on 16 vCPUs (AMD EPYC, Intel Xeon)."]}